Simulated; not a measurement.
{"film": "amorphous InGaZnO₄", "defect": "an added N₂ molecule", "series": "N₂ molecules in amorphous InGaZnO₄, from site to site", "method": "Plane-wave PAW DFT in our DFT code, at the one k-point (¼, ¼, ¼) and at the film's own fixed lattice. r²SCAN found the structures, with the middle of a smooth cutoff at 330 eV in the searches and then at 540 eV. HSE06, DD-PBE0 and HISS are single points at those structures, at 510 eV. DD-PBE0 has 1/ε∞ = 0.276 of exact exchange, by the film's calculated ε∞, and HISS is a double range-separated hybrid. An even number of electrons was relaxed without spin, and then tested for a lower magnetic state in r²SCAN, but not in the hybrids. \"HSE06, relaxed\" is no single point, but has each structure converged again in HSE06. At each charge DFT relaxed starting structures about the site. Where a first round of those gave a form of the wanted sort, with an even number of electrons, a learned potential proposed more. The lowest form of that sort was taken, which needn't be the lowest in the cell. Where hops were searched, it then settled, step by step, into any lower minimum that it reaches with its charge kept, either over less than 0.2 eV or, if that minimum is no hop away, by a way no higher than its lowest hop. The film wasn't annealed about it. Only whole, neutral N₂ was searched. The first starts lay within about 3.5 Å of the chosen O, and were followed wherever they relaxed to. No dispersion correction was added, which would lower a molecule's energy in the film. Its turning and rattling are treated as harmonic vibrations, which is crude in a wide void. A hop moves the defect by over 1.5 Å, or changes which anions are bonded to each other. It keeps its charge all the way, and in r²SCAN has a barrier back of at least 0.15 eV. Ways on which the charge leaves for a band weren't aimed at, and don't count. A hop may only cross the void that it's in, and leaving that can take several times as much, so the lowest doesn't show how mobile it is. It starts beside its cell's widest void, so the barriers to leaving that are probably higher than those between narrower places. A hop's barrier is r²SCAN's highest saddle over the start, with no zero-point energy or correction for images. Where it has several, those within 0.1 eV of that one were tested too, and some lower ones, as where its prefactor is large. Its rate adds the waiting time over any of them that lengthens the wait by a quarter or more in some method. An untested one may still be the slowest. A rate is along that one way, and counts no time in any minimum but the start. A hop's end may fall further. A single hop may be undone, so these aren't the activation energies of diffusion. Climbing-image nudged elastic bands (NEBs) ran towards the likeliest neighbouring minima. A saddle was sought at each hump, and any that converged was relaxed down both sides, until saddles, or NEBs with no hump, joined the two ends, or a few rounds had run. The lowest hops found are given, with each sort of end in turn. Rates are from harmonic transition-state theory with quantum modes and no thermal expansion, times Skodje and Truhlar's tunnelling factor for a parabolic barrier. A prefactor is one saddle's rate divided by exp(−barrier/kT), so it includes the zero-point energy, which the barrier leaves out. Every method's rate has r²SCAN's prefactor, in which any other mode within 15 cm⁻¹ of zero counts as 15. The modes are the whole cell's, at the lower cutoff. Structures and charges are r²SCAN's. A way that was still unjoined after a few rounds of NEBs was dropped, unless those put it under every joined hop, in which case more were run. In, Ga and Zn count as bonded to O, F or N within 2.65, 2.35 and 2.5 Å, and to Cl within 0.35 more. Two anions are bonded within 2.1 Å, or 2.3 with Cl. A metal's count of O leaves out an added O₂. Its bond to O is broken or made if it passes that length by 0.15 Å on both sides.", "film's_making": "The film is modelled by 8 cubic, periodic and stoichiometric cells of 168 atoms, with no surface and no hydrogen of their own. A learned potential cooled each from a melt, at 10 K/ps from 1,900 to 700 K, at no pressure. r²SCAN relaxed the cells to zero pressure, though a cube keeps a shear stress of about 1 GPa, and aged them: it put a vacancy (neutral, and +2) or a proton at each O, or a hydride beside each metal atom, relaxed, undid that and relaxed again, and kept any form that was over 0.04 eV lower with no O–O or metal–metal bond. A wider search can still find lower ones. A sputtered or ALD film isn't made so, and its structure may differ.", "known_errors": "At 14 sites of seven such defects in two compositions, r²SCAN's search was repeated with about twice the starts and paths. Two, of F and Cl in an O's place, found lower starts and hadn't ended. Of the others' 14 lowest barriers, eight stayed within 0.05 eV, and six fell, by 3 to 23%, so a lower hop is often missed. Converged again in cells four times as large, in r²SCAN at the lower cutoff, 13 barriers moved by 0.06 eV (root mean square; 4% of their mean), and one of them by about 20%. Another, which moves 26 atoms, didn't converge there. At the same structures, 94 r²SCAN barriers, none of them O₂'s, differed in VASP by 0.05 eV (root mean square; 4% of their mean), and the oxide ion's by 9%. Against the RPA at the same structures, 131 barriers of F, Cl, N₂ and the oxide ion differed by 8% in r²SCAN, 4% in HSE06, 5% in DD-PBE0 and 14% in HISS (root mean squares, over their mean of 1.3 eV). These defects' prefactors weren't tested, and nor was the harmonic approximation.", "lab_check": "We know of no measured barrier or rate that is surely this defect's, so these values are unchecked.", "cell": {"atoms": "In24 Ga24 Zn24 O96", "side_Å": 12.85, "film's_density_g/cm³": 5.84}, "site": "cell 7, site 95, an O that was chosen beside its cell's widest void", "charges": [{"charge": "0", "start": {"it_is": "an N₂ molecule", "bonds": ["N–N at 1.099 Å"], "its_anions": [{"atom": "N", "its_metals_(and_how_many_O_each_has)": "none", "Bader_charge_e": -0.12}, {"atom": "N", "its_metals_(and_how_many_O_each_has)": "none", "Bader_charge_e": 0.0}]}, "search": "24 relaxations at neighbouring places, 23 NEBs and 21 saddles, some of which may be the same", "hops": [{"hop": "N₂ moves to another place", "its_move_Å": 3.0, "saddles_on_the_way": 4, "film's_change": {"furthest_move": "N by 3.22 Å", "move_over_0.5_Å": "2 N, 5 Zn and 4 O", "bonds_broken": "3 In–O, 1 Ga–O and 6 Zn–O", "bonds_made": "7 Zn–O"}, "saddle": {"its_unstable_mode_moves_most": "N", "bonds": ["N–N at 1.096 Å"], "its_anions": [{"atom": "N", "its_metals_(and_how_many_O_each_has)": "none", "Bader_charge_e": -0.07}, {"atom": "N", "its_metals_(and_how_many_O_each_has)": "none", "Bader_charge_e": 0.0}], "atoms_within_3.5_Å_of_the_moving_N_xyz": "N 0.00 0.00 0.00; N 0.77 0.67 0.39; O 1.16 0.06 -2.27; O -0.97 0.62 2.44; Zn 0.82 -0.50 2.68; Zn 2.44 -1.09 -1.34; O -2.80 1.12 -0.48; In -0.73 -0.20 -3.00; Zn 0.93 1.98 -2.29; O -0.52 -1.98 2.50; O -1.01 1.92 -2.41; In -2.25 1.84 1.45; O -0.23 -3.37 -0.10", "imaginary_wavenumber_cm⁻¹": 69}, "end": {"it_is": "an N₂ molecule", "bonds": ["N–N at 1.095 Å"], "its_anions": [{"atom": "N", "its_metals_(and_how_many_O_each_has)": "none", "Bader_charge_e": -0.06}, {"atom": "N", "its_metals_(and_how_many_O_each_has)": "none", "Bader_charge_e": -0.03}]}, "end_over_the_start_eV": {"r²SCAN": 0.58, "HSE06": 0.47, "DD-PBE0": 0.43, "HISS": 0.21, "HSE06, relaxed": 0.47}, "barrier_eV": {"r²SCAN": 0.77, "HSE06": 0.57, "DD-PBE0": 0.52, "HISS": 0.33, "HSE06, relaxed": 0.58}, "barrier's_range_across_methods": {"eV": 0.43, "percent_of_their_mean": 78}, "zero-point_change_eV": 0.06, "other_saddles_that_slow_it": [{"over_r²SCAN's_highest_eV": {"r²SCAN": -0.06, "HSE06": 0.02, "DD-PBE0": 0.02, "HISS": 0.01}, "imaginary_wavenumber_cm⁻¹": 49, "zero-point_change_eV": 0.06, "prefactor_THz": {"100 °C": 0.7, "250 °C": 1.0, "400 °C": 1.2}}], "rates": {"100 °C": {"prefactor_THz": 0.58, "log10_of_the_rate_per_second": {"r²SCAN": 1.4, "HSE06": 3.7, "DD-PBE0": 4.3, "HISS": 6.9, "HSE06, relaxed": 3.6}, "range_in_decades": 5.6}, "250 °C": {"prefactor_THz": 0.84, "log10_of_the_rate_per_second": {"r²SCAN": 4.5, "HSE06": 6.1, "DD-PBE0": 6.5, "HISS": 8.4, "HSE06, relaxed": 6.0}, "range_in_decades": 3.9}, "400 °C": {"prefactor_THz": 1.0, "log10_of_the_rate_per_second": {"r²SCAN": 6.1, "HSE06": 7.4, "DD-PBE0": 7.8, "HISS": 9.2, "HSE06, relaxed": 7.4}, "range_in_decades": 3.0}}, "notes": ["Its rates count the other saddle given too, while the barrier and the prefactor beside them are those of r²SCAN's highest alone. A height over it is from single points at both saddles, as the search left them, with spin tested only at a narrow gap. Relaxed HSE06 takes HSE06's."]}], "barriers_of_the_other_hops_that_were_found,_in_r²SCAN_at_the_lower_cutoff_eV": [1.71, 1.9, 2.58], "notes": ["While its hops were searched, it settled 0.05 eV under the first search's lowest form, in r²SCAN, and they start from there."]}], "note_on_the_runs": "A run of rough relaxations has up to four, with the time of all and the steps of the longest.", "run_times": ["rough r²SCAN relaxations of a search, in our DFT code, 6 runs (170 atoms): 467 to 1,739 s each on 4 vCPUs (AMD EPYC, Intel Xeon).", "rough r²SCAN bands, with their saddles and descents, in our DFT code, 23 runs (170 atoms): 213 to 10,040 s each on 4 vCPUs (AMD EPYC, AMD EPYC 9755, Intel Xeon).", "r²SCAN saddle search and single point, in our DFT code (170 atoms): 834 s on 8 vCPUs (Intel Xeon).", "single points in HSE06, DD-PBE0, HISS, with the search for lower states, in our DFT code, 2 runs (170 atoms): 39 to 49 s each on one H100.", "HSE06 saddle search and single point, in our DFT code (170 atoms): 33 s on one H100.", "r²SCAN relaxation and single point, in our DFT code (170 atoms): 658 s on 8 vCPUs (Intel Xeon).", "HSE06 relaxation and single point, in our DFT code (170 atoms): 32 s on one H100.", "the whole cell's rough r²SCAN force constants, by finite differences, in our DFT code, 3 runs (170 atoms): 208 to 252 s each on one H100.", "single points in r²SCAN, HSE06, DD-PBE0, HISS, with the search for lower states, in our DFT code, 2 runs (170 atoms): 69 to 74 s each on one H100."]}